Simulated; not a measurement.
{"title": "Ordered monolayers of R–NH₂ (R = 1H,1H,2H,2H-perfluorodecyl) on bare α-Al₂O₃(1-102)", "method": "Plane-wave PAW DFT in VASP 6.6.1, at 0 K with no vibrations. rev-vdW-DF2 relaxed the structures, and r²SCAN+rVV10, optB88-vdW and BEEF-vdW are single points on those. The three vdW-DFs use VASP's recommended PAW datasets at 500 eV, and r²SCAN+rVV10 harder ones at 600 eV. The single points have real-space projectors, a dipole correction and on a metal a finer mesh of k-points than the relaxations. Smearing is Gaussian, of 0.15 eV on a metal and otherwise 0.03, and energies are extrapolated to none. At each density, rigid molecules with extended chains were packed from random starts, the learned potential PET-MAD-S with D3 relaxed and varied the best of those, and DFT relaxed the lowest few. The free molecule is the lowest of up to four conformers, with its chain extended. A second search on the potential began from the lowest arrangements of the heads and their protons that it had found with ethyl tails.", "known_errors": "This kind of calculation missed our marks against measured monolayers, each of which was compared at its measured density, or else at the one with the lowest energy per molecule. For 33 layers the change of work function was off by 0.5 to 0.6 eV (69 to 87%, by the functional), mostly too negative, which is about as poor as guessing one value. Only 8 of those were measured from a clean face, and there rev-vdW-DF2 was off by 0.4 eV (56%). The tilts of 22 were off by 23° (109%), mostly too large. The thicknesses of 13 were off by 18%, and the densities of 18 by 19%, both mostly too small. The energies are unchecked. A second, harder search of 55 random layers found a packing over 0.1 eV lower for 3 of them, by up to 0.3 eV (16%). It moved their changes of work function, which depend strongly on the packing, by about 0.14 eV (12%) on average, and by up to 1.6 eV. Finer k-points moved 16 layers' energies by at most 0.02 eV (0.3% on average). The layer is a perfect crystal with at most three molecules in its cell, on a flat face. So small a cell can space the heads unevenly, which overstates a layer's crowding. A real layer has disordered chains, domains and pinholes, and may rebuild the face, as thiolates do on Cu, Ag and Au by binding adatoms. The search started from the stated form of the head, with acidic protons free to move, so another form may be lower. No barrier to forming the layer, or to its falling apart, was calculated. The energies leave out the entropy that a gas loses on binding, and any solvent, so they don't by themselves say which density forms. ", "face": {"name": "bare α-Al₂O₃(1-102)", "made": "The slab was cut from the bulk crystal, with 3 layers of five planes, of which the lowest is held. Its back is bare and relaxed. It keeps the lattice constants of r²SCAN+rVV10, and was relaxed again in each layer's own cell."}, "molecule": {"formula": "C₁₀H₆F₁₇N", "smiles": "NCCC(F)(F)C(F)(F)C(F)(F)C(F)(F)C(F)(F)C(F)(F)C(F)(F)C(F)(F)F", "R": "1H,1H,2H,2H-perfluorodecyl"}, "equation": "R–NH₂ → RNH₂*", "notation": "* marks what is on the face, and a negative energy is downhill from the clean face and the gas. A tilt is from the face's normal, and the thickness runs from the clean face's highest atom to each molecule's highest, both other than H, and is averaged over the cell's molecules. The change of work function is that of the vacuum level over the face, against that under the slab. It leaves out band bending.", "layers": [{"molecules_per_nm²": 3.08, "area_per_molecule_Å²": 32.5, "molecules_in_the_cell": 3, "k_points": "2×2", "energy_of_the_equation_per_molecule_eV": {"rev-vdW-DF2": -2.42, "r²SCAN+rVV10": -2.71, "optB88-vdW": -2.94, "BEEF-vdW": -2.27}, "energy_per_area_in_rev-vdW-DF2_eV_per_nm²": -7.5, "change_of_work_function_eV": {"rev-vdW-DF2": -1.04, "r²SCAN+rVV10": -1.04, "optB88-vdW": -1.05, "BEEF-vdW": -1.02}, "tilt_of_each_tail_degrees": [39, 41, 35], "thickness_Å": 12.3, "gauche_bonds_within_the_cell's_tails": 1, "each_molecule's_bonds_to_the_face_Å": ["N–Al 2.02", "N–Al 2.00", "N–Al 2.03"], "packings_relaxed_with_the_potential": 239, "DFT's_other_packings_above_it_eV_per_molecule": [0.1, 0.11]}, {"molecules_per_nm²": 2.74, "area_per_molecule_Å²": 36.5, "molecules_in_the_cell": 2, "k_points": "1×3", "energy_of_the_equation_per_molecule_eV": {"rev-vdW-DF2": -2.42, "r²SCAN+rVV10": -2.7, "optB88-vdW": -2.97, "BEEF-vdW": -2.27}, "energy_per_area_in_rev-vdW-DF2_eV_per_nm²": -6.6, "change_of_work_function_eV": {"rev-vdW-DF2": -1.41, "r²SCAN+rVV10": -1.4, "optB88-vdW": -1.42, "BEEF-vdW": -1.39}, "tilt_of_each_tail_degrees": [47, 50], "thickness_Å": 11.0, "gauche_bonds_within_the_cell's_tails": 1, "each_molecule's_bonds_to_the_face_Å": ["N–Al 2.02", "N–Al 2.01"], "packings_relaxed_with_the_potential": 236, "DFT's_other_packings_above_it_eV_per_molecule": [0.06, 0.08]}, {"molecules_per_nm²": 2.05, "area_per_molecule_Å²": 48.7, "molecules_in_the_cell": 1, "k_points": "3×3", "energy_of_the_equation_per_molecule_eV": {"rev-vdW-DF2": -2.52, "r²SCAN+rVV10": -2.84, "optB88-vdW": -3.03, "BEEF-vdW": -2.25}, "energy_per_area_in_rev-vdW-DF2_eV_per_nm²": -5.2, "change_of_work_function_eV": {"rev-vdW-DF2": -0.73, "r²SCAN+rVV10": -0.73, "optB88-vdW": -0.74, "BEEF-vdW": -0.71}, "tilt_of_each_tail_degrees": [60], "thickness_Å": 9.4, "gauche_bonds_within_the_cell's_tails": 0, "each_molecule's_bonds_to_the_face_Å": ["N–Al 2.01"], "packings_relaxed_with_the_potential": 234, "DFT's_other_packings_above_it_eV_per_molecule": [0.09, 0.17, 0.22]}], "between_the_densities": {"molecules_per_nm²_with_the_lowest_energy_per_molecule": {"rev-vdW-DF2": 2.05, "r²SCAN+rVV10": 2.05, "optB88-vdW": 2.05, "BEEF-vdW": 2.74}, "one_density_is_within_0.05_eV_of_the_lowest_in_every_method": true, "energy_of_each_added_molecule_eV": {"from 2.05 to 2.74 per nm²": {"rev-vdW-DF2": -2.1, "r²SCAN+rVV10": -2.3, "optB88-vdW": -2.8, "BEEF-vdW": -2.3}, "from 2.74 to 3.08 per nm²": {"rev-vdW-DF2": -2.4, "r²SCAN+rVV10": -2.8, "optB88-vdW": -2.8, "BEEF-vdW": -2.3}}, "note": "An added molecule's energy is a small difference between two layers, which magnifies their errors several times."}, "structure_of_one_layer": {"molecules_per_nm²": 3.08, "cell_Å": [[9.043, 6.763, 0.0], [-8.369, 4.509, 0.0], [0.0, 0.0, 42.0]], "atoms_Å": ["O -2.24 2.47 1.00 held", "O -1.77 5.12 1.00 held", "Al -3.12 3.95 1.41 held", "Al -0.05 5.21 1.41 held", "O 0.19 3.41 1.92 held", "O -0.57 0.91 1.92 held", "Al -1.30 2.57 2.69 held", "Al -2.21 5.97 2.69 held", "O -2.41 4.01 3.13 held", "O -0.39 5.83 3.13 held", "O 1.30 3.98 4.43", "O -0.71 2.15 4.43", "Al 0.22 5.44 4.82", "Al -3.08 4.30 4.82", "O -2.95 2.60 5.54", "O -1.27 4.60 5.54", "Al -2.02 6.27 6.24", "Al -1.16 2.89 6.27", "O -1.35 0.97 6.64", "O 0.66 2.80 6.61", "O -1.80 3.17 7.97", "O -1.40 5.86 7.92", "Al -2.91 4.59 8.37", "Al -2.05 1.26 8.41", "O 0.54 4.05 9.11", "O -0.22 1.52 9.13", "Al -1.07 3.23 9.87", "Al -1.76 6.49 9.65", "O -2.02 4.75 10.11", "O -2.45 2.04 10.13", "O 0.19 6.98 1.00 held", "O 0.66 9.63 1.00 held", "Al -0.69 8.46 1.41 held", "Al 2.38 9.72 1.41 held", "O 2.62 7.91 1.92 held", "O 1.86 5.41 1.92 held", "Al 1.13 7.08 2.69 held", "Al 0.22 10.47 2.69 held", "O 0.02 8.52 3.13 held", "O 2.04 10.34 3.13 held", "O 3.73 8.48 4.43", "O 1.72 6.66 4.43", "Al 2.65 9.94 4.82", "Al -0.65 8.81 4.82", "O -0.52 7.11 5.53", "O 1.16 9.11 5.53", "Al 0.41 10.79 6.24", "Al 1.29 7.41 6.24", "O 1.09 5.48 6.62", "O 3.10 7.31 6.64", "O 0.58 7.70 7.93", "O 1.04 10.35 7.93", "Al -0.54 9.15 8.35", "Al 0.41 5.73 8.34", "O 2.93 8.55 9.15", "O 2.20 6.06 9.12", "Al 1.32 7.75 9.65", "Al 0.68 11.01 9.63", "O 0.44 9.24 10.16", "O -0.03 6.58 10.11", "O -6.43 4.72 1.00 held", "O 2.41 2.87 1.00 held", "Al 1.07 1.70 1.41 held", "Al -4.23 7.46 1.41 held", "O -4.00 5.66 1.92 held", "O -4.76 3.16 1.92 held", "Al -5.48 4.82 2.69 held", "Al 1.98 3.71 2.69 held", "O 1.77 1.75 3.13 held", "O 3.79 3.58 3.13 held", "O -2.88 6.23 4.43", "O -4.89 4.40 4.43", "Al -3.95 7.69 4.82", "Al 1.10 2.05 4.82", "O -7.14 4.85 5.53", "O 2.91 2.35 5.53", "Al 2.17 4.02 6.23", "Al -5.33 5.15 6.23", "O -5.52 3.22 6.62", "O -3.52 5.05 6.63", "O -6.03 5.44 7.92", "O 2.78 3.60 7.91", "Al 1.22 2.38 8.33", "Al -6.18 3.46 8.34", "O -3.66 6.31 9.12", "O -4.43 3.81 9.12", "Al -5.28 5.51 9.61", "Al 2.43 4.27 9.61", "O 2.18 2.47 10.10", "O -6.63 4.34 10.15", "O 4.37 4.72 1.00 held", "O 4.84 7.38 1.00 held", "Al 3.50 6.21 1.41 held", "Al 6.57 7.46 1.41 held", "O 6.80 5.66 1.92 held", "O -2.33 7.67 1.92 held", "Al 5.31 4.82 2.69 held", "Al 4.41 8.22 2.69 held", "O 4.20 6.26 3.13 held", "O 6.22 8.09 3.13 held", "O 7.92 6.23 4.43", "O -2.46 8.91 4.43", "Al 6.84 7.69 4.82", "Al 3.54 6.57 4.82", "O 3.66 4.86 5.53", "O 5.34 6.86 5.54", "Al 4.60 8.52 6.27", "Al 5.46 5.16 6.26", "O -3.09 7.74 6.63", "O -1.09 9.56 6.62", "O 4.81 5.42 7.96", "O 5.19 8.14 7.97", "Al 3.74 6.89 8.40", "Al 4.61 3.52 8.37", "O 7.16 6.29 9.14", "O -1.98 8.28 9.15", "Al 5.54 5.47 9.87", "Al 4.81 8.77 9.87", "O 4.59 6.96 10.12", "O 4.13 4.29 10.10", "N -4.95 2.69 11.64", "C -4.03 3.60 12.34", "C -4.62 4.19 13.63", "C -3.76 5.32 14.16", "F -3.89 6.43 13.34", "F -2.42 4.99 14.16", "C -4.12 5.72 15.62", "F -5.42 6.16 15.62", "F -4.05 4.60 16.39", "C -3.22 6.81 16.30", "F -2.04 6.24 16.67", "F -2.96 7.81 15.41", "C -3.88 7.45 17.58", "F -4.89 8.28 17.17", "F -4.41 6.44 18.34", "C -2.89 8.26 18.48", "F -2.05 8.98 17.67", "F -2.15 7.39 19.22", "C -3.63 9.26 19.45", "F -4.72 8.63 19.96", "F -4.03 10.34 18.72", "C -2.74 9.76 20.64", "F -2.70 8.79 21.59", "F -1.47 9.99 20.19", "C -3.25 11.07 21.31", "F -4.56 10.95 21.64", "F -2.54 11.28 22.44", "F -3.09 12.13 20.50", "H -5.81 3.22 11.32", "H -5.23 1.91 12.24", "H -3.73 4.39 11.63", "H -3.10 3.06 12.56", "H -5.63 4.61 13.44", "H -4.71 3.41 14.40", "N -0.06 2.96 11.58", "C 0.35 4.17 12.33", "C 1.72 3.95 12.99", "C 2.39 5.21 13.48", "F 2.49 6.15 12.47", "F 3.70 4.91 13.85", "C 1.68 5.90 14.68", "F 0.55 6.52 14.20", "F 1.28 4.93 15.57", "C 2.53 6.94 15.48", "F 3.63 6.32 15.97", "F 2.93 7.93 14.60", "C 1.80 7.63 16.68", "F 0.61 8.15 16.25", "F 1.54 6.68 17.62", "C 2.64 8.79 17.34", "F 2.54 9.88 16.52", "F 3.95 8.42 17.41", "C 2.15 9.18 18.78", "F 2.46 8.16 19.63", "F 0.80 9.34 18.74", "C 2.80 10.49 19.32", "F 4.15 10.41 19.20", "F 2.35 11.54 18.58", "C 2.49 10.81 20.83", "F 3.10 9.92 21.64", "F 2.97 12.04 21.10", "F 1.16 10.79 21.07", "H -0.51 2.29 12.20", "H 0.80 2.51 11.17", "H -0.42 4.41 13.07", "H 0.38 5.02 11.62", "H 1.65 3.25 13.84", "H 2.43 3.52 12.27", "N -1.98 9.66 11.68", "C -1.98 10.86 12.53", "C -1.41 10.65 13.95", "C -1.20 11.99 14.62", "F -2.31 12.79 14.44", "F -0.12 12.65 14.01", "C -0.89 11.97 16.14", "F -2.05 11.67 16.80", "F 0.01 10.98 16.39", "C -0.31 13.32 16.70", "F 1.04 13.34 16.46", "F -0.89 14.37 16.04", "C -0.55 13.53 18.24", "F -1.85 13.88 18.43", "F -0.31 12.34 18.88", "C 0.36 14.64 18.87", "F 0.37 15.72 18.04", "F 1.63 14.16 19.00", "C -0.13 15.12 20.29", "F -0.51 14.03 21.02", "F -1.21 15.93 20.13", "C 0.97 15.89 21.09", "F 1.86 14.99 21.59", "F 1.63 16.74 20.24", "C 0.43 16.75 22.28", "F -0.40 16.01 23.05", "F 1.47 17.16 23.03", "F -0.23 17.83 21.83", "H -2.50 8.89 12.13", "H -1.01 9.33 11.44", "H -3.01 11.21 12.60", "H -1.43 11.65 11.99", "H -2.10 10.05 14.56", "H -0.44 10.12 13.92"]}, "run_times": ["rev-vdW-DF2 relaxation of a molecule in VASP, with the learned potential PET-MAD-S choosing the steps, 2 runs (34 atoms): 573 to 950 s each on 32 vCPUs (AMD EPYC, Intel Xeon).", "single points of a molecule in VASP, in rev-vdW-DF2, optB88-vdW, BEEF-vdW (34 atoms): 1,063 s on 32 vCPUs (AMD EPYC).", "single points of a molecule in VASP, in r²SCAN+rVV10 (34 atoms): 461 s on 32 vCPUs (AMD EPYC).", "search over packings with the learned potential PET-MAD-S and D3, 12 runs (110 to 222 atoms): 421 to 2,664 s each on 32 vCPUs (AMD EPYC, Intel Xeon).", "rev-vdW-DF2 relaxation in VASP, with the learned potential PET-MAD-S choosing the steps, 20 runs (60 to 222 atoms): 222 to 4,393 s each on 32 vCPUs (AMD EPYC, Intel Xeon).", "single points in VASP, in rev-vdW-DF2, optB88-vdW, BEEF-vdW, 6 runs (60 to 222 atoms): 282 to 3,418 s each on 32 vCPUs (AMD EPYC, Intel Xeon).", "single points in VASP, in r²SCAN+rVV10, 6 runs (60 to 222 atoms): 839 to 4,042 s each on 32 vCPUs (AMD EPYC, Intel Xeon).", "single points in VASP, in rev-vdW-DF2, with spin, 3 runs (94 to 222 atoms): 733 to 2,361 s each on 32 vCPUs (AMD EPYC, Intel Xeon).", "search over packings with the learned potential PET-MAD-S and D3, 6 runs (70 to 94 atoms): 234 to 611 s each on 16 vCPUs (AMD EPYC, Intel Xeon)."]}